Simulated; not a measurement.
{"formula": "Au8Ga", "space_group": "I4/mmm", "property": "plasma frequency and Fermi velocity", "method": {"name": "r²SCAN", "program": "The DFT code and BoltzTraP2 26.3.1", "known_error": "In our tests on 28 metals, its plasma frequencies missed the measured ones by 13% in the median and were mostly too high, most of all in the magnets Fe and FeSn, at 1.7 and 2.6 times the measured."}, "notes": ["BoltzTraP2 interpolated the bands from 5832 irreducible k-points. The sums over the Fermi surface are at 300 K, without spin–orbit coupling. The plasma frequency is Drude's, unscreened. All electrons are taken to have one mean free path λ, which isn't calculated. Correlations that make electrons heavier are left out."], "values": {"plasma_frequency_eV": 7.0, "rms_fermi_velocity_1e5_m_per_s": 10.3, "resistivity_times_mean_free_path_1e-16_ohm_m2": 10.8, "lowest_plasma_frequency_eV": 6.83, "highest_plasma_frequency_eV": 7.32, "resistivity_times_mean_free_path_along_best_axis_1e-16_ohm_m2": 9.78, "resistivity_times_mean_free_path_along_worst_axis_1e-16_ohm_m2": 11.3}, "structure": {"cell": {"a": 8.718, "c": 4.108}, "sites": [["Au", "8h", 0.3366, 0.3366, 0], ["Au", "8i", 0.3303, 0, 0], ["Ga", "2a", 0, 0, 0]], "relaxed_in": "r²SCAN", "starting_structure": "a guess, made by putting other elements into a known structure and scaling its cell"}, "ground_state": {"method": "r²SCAN", "program": "dft", "energy_above_hull_meV_per_atom": 36, "magnetic_order": "none"}, "notes_on_the_results": {"notes": ["The plasma frequency is 6.83 eV in the ab plane and 7.32 along c, with a root mean square of 7.00. On their own k-mesh, these sums have 0.31 states per eV and atom at the Fermi level.", "The resistivity times λ is 11.3 × 10⁻¹⁶ Ω m² in the ab plane and 9.78 along c, with a harmonic mean of 10.8."]}, "run_times": {"this_property": ["r²SCAN single point with band energies (9 atoms, 320 k-points, bands at 78 k-points): 29 s on 4 vCPUs (Intel Xeon).", "r²SCAN single point with band energies, 18 runs (9 atoms, 320 k-points): from 9 s (bands at 704 k-points) to 36 s (bands at 834 k-points) on 16 vCPUs, summing to 6.8 min.", "BoltzTraP2, band interpolation and Boltzmann transport, 5 runs (9 atoms, 5 bands): from 11 s (357 irreducible k-points) to 43 s (2,112 irreducible k-points) on 4 vCPUs (AMD EPYC), summing to 99 s.", "BoltzTraP2, band interpolation and Boltzmann transport (9 atoms, 5 bands, 5,832 irreducible k-points): 2.8 min on 32 vCPUs (AMD EPYC).", "Together these used 3.5 vCPU-hours."]}}